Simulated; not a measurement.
{"formula": "CdAt2", "space_group": "R-3m", "property": "Bader charges", "method": {"name": "r²SCAN+rVV10, with Bader's analysis of the density", "program": "our DFT code", "known_error": "In our tests on over 100 crystals, our DFT code's and VASP's mean charges of an element differed by 0.01 e in the median, and by about 0.3 e at most, in perchlorates, where our DFT code's match a calculation with all the electrons."}, "notes": ["A Bader charge is not an oxidation state: in a salt it's usually smaller, and in an alloy it also counts how the atoms share the space.", "Our own script averages the atoms' charges, and gives any maximum of the density on a bond between two like atoms of a non-metal or metalloid to those atoms.", "The values leave out spin–orbit coupling.", "The remaining notes are on the crystal's structure and ground state.", "Nearly all the compounds of At from which the hull is built are copies of like elements' compounds, so a missing competing phase is likelier than usual.", "Spin–orbit coupling, left out unless a result names it, is strong in At. In our r²SCAN tests it raised four astatides' formation energies by 0.2 eV per At atom, lowered KAtF₄'s by as much, and narrowed the astatides' gaps by up to 0.9 eV.", "The gap in r²SCAN+rVV10 is typically 20 to 30% too narrow, by our tests.", "With spin–orbit coupling a gap in r²SCAN+rVV10 is usually too narrow, so it needn't be nearer the real one than the gap without."], "structure": {"cell": {"a": 4.351, "c": 21.255}, "sites": [["Cd", "3a", 0, 0, 0], ["At", "6c", 0, 0, 0.2492]], "relaxed_in": "r²SCAN+rVV10", "starting_structure": "a guess, made by putting other elements into another crystal's structure, with its cell estimated from like compounds, by learned potentials and a fit to DFT's volumes"}, "values": {"mean_charges_e": {"Cd": 0.78, "At": -0.39}, "mean_basin_volumes_Å3": {"Cd": 19.9, "At": 48.1}}, "ground_state": {"method": "r²SCAN+rVV10", "program": "our DFT code", "energy_above_hull_meV_per_atom": 0, "magnetic_order": "none"}, "run_times": {"this_property": ["Our DFT code, r²SCAN+rVV10 single point with Bader charges (3 atoms, 392 k-points): 19 s on 4 vCPUs (Intel Xeon)."]}}